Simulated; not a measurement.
{"title": "I dissolved in Ti₂N, between its sites and at its vacancies", "series": ["I in conducting nitrides, at vacancies", "I in conducting nitrides, between the sites", "Light impurities in Ti₂N, at N vacancies", "Light impurities in Ti₂N, at Ti vacancies", "Light impurities in Ti₂N, between the sites"], "method": "Plane-wave PAW DFT in VASP 6.6.1, in a neutral periodic cell of the ideal crystal, of fixed size, with no spin–orbit coupling. The supercells have no spin, though PBEsol tested the guest's main structures for a moment. The learned potentials PET-MAD-S 1.6 and PET-OMat-S 1.0 proposed structures and shaped the optimiser's steps, and give none of the values. r²SCAN relaxed them with quicker settings: a coarse 2×2×2 k-mesh, a smearing of 0.2 eV, a cutoff of 400 eV, and softer PAW datasets, some with fewer semicore shells. Those also gave the guest's force constants, by central differences with the host held still. Its final energies are single points at 500 eV, with the recommended or harder datasets, on a 5×5×5 mesh in the coarse mesh's density (Harris's energy), extrapolated from a smearing of 0.1 eV to none. For those each structure was given any symmetry that it had within 0.1 Å, and stretched to those datasets' lattice, which was relaxed at 800 eV. r²SCAN+rVV10, PBEsol and RPBE gave single points at those structures on the coarse mesh, stretched to each one's own lattice (for r²SCAN+rVV10 only to first order, by the pressure), and take r²SCAN's correction for the mesh and its force constants. Each relaxed its own gases and elements.", "search": "Each potential relaxed the guest from starts all over the crystal and within 2.8 Å of each vacancy, and shook the lowest forms. Forms with a neighbour of another element in the vacancy, and the guest at that neighbour's site, were also sought. r²SCAN screened the unlike low ones by single points, and relaxed the likeliest. A lower form can be missed, and the guest meets no other defect or guest. Twenty random cases were searched again, harder and from another seed but with the same potentials. They gave no lower interstitial, and one trap that was 0.04 eV lower. ", "definitions": "A solution energy is that of putting one guest atom in the crystal, in the lowest form found, and is positive where that costs energy. It's static unless it has the zero-point energies, of the guest and the gas alone. At a vacancy the guest may take the empty site or lie beside it, and the removed atom joins its own pure element (N₂ gas; hexagonal close-packed Ti), so those energies are lower in a crystal that is poor in that element, and the sites are not for one equilibrium. A binding energy is that gained when an interstitial guest meets a vacancy that is already there. A solubility is the guests per host atom in equilibrium with 1 bar of each named gas, for an ideal gas and guests that don't meet. Above about −2 it only says how far the guest's activity must fall for the solution to be dilute, and any compound that the guest forms with the host would cap it. Values at a temperature count the guest's own harmonic vibrations and its equivalent places, but not the host's vibrations, expansion, melting or changes of phase, which can be worth a decade or two. A relaxation volume is the defect's swelling of the crystal at a fixed shape: the rise in the cell's pressure times its volume, over the bulk modulus for an even scaling of the perfect crystal. A free crystal's can differ much where the crystal is anisotropic or its atoms shift under pressure, and a small one even in sign. The strain energy is roughly what the even swelling would release, and hasn't been taken off.", "known_errors": "We found no sound measurement for this sort of guest and host, so these values are unchecked. In tests, a still finer mesh moved solution and binding energies by up to 0.07 eV (6%) in eight cases, harder datasets at 600 eV by up to 0.04 eV (1%) in six, and a self-consistent density moved five solution energies by up to 0.03 eV (1%). Seventeen metals' vacancies were within 3% of a second program's. The fine mesh's own correction can be 0.6 eV (20 to 60%), so the other methods, which borrow it, aren't wholly independent. The cell's size wasn't tested. Relaxation volumes come from the coarse mesh, and were up to 12% off for five interstitials, and probably about 20% for copper's vacancy, though one doubtful test gave 50%.", "doubts": ["Some of these results are doubtful; see the notes after them."], "host": {"name": "Ti₂N", "structure": "anti-rutile", "space_group": "P4_2/mnm (136)", "r²SCAN lattice constants, Å": [4.943, 4.943, 3.028], "r²SCAN bulk modulus, under a uniform stretch with no relaxation, GPa": 217, "supercell": "96 sites, about 12 Å or more from their images", "formation energy, eV per atom": {"r²SCAN": -1.45, "r²SCAN+rVV10": -1.51, "PBEsol": -1.47, "RPBE": -1.18}, "r²SCAN mean Bader charges, e": {"Ti": 1.01, "N": -2.02}}, "forms": {"as an interstitial": {"solution energy, eV": {"from I₂ gas": {"static": {"r²SCAN": 6.84, "r²SCAN+rVV10": 6.58, "PBEsol": 6.26, "RPBE": 6.96}, "with zero-point energies": {"r²SCAN": 6.87, "r²SCAN+rVV10": 6.61, "PBEsol": 6.29, "RPBE": 6.99}}, "from HI, leaving H₂": {"static": {"r²SCAN": 6.92, "r²SCAN+rVV10": 6.65, "PBEsol": 6.35, "RPBE": 7.0}, "with zero-point energies": {"r²SCAN": 6.95, "r²SCAN+rVV10": 6.68, "PBEsol": 6.38, "RPBE": 7.03}}}, "agreement": "r²SCAN, r²SCAN+rVV10, PBEsol and RPBE put the static solution energy from I₂ gas from 6.26 to 6.96 eV, a spread of 10% of r²SCAN's value.", "log₁₀ of the solubility in this form": {"under I₂": {"100 °C": {"r²SCAN": -97.7, "r²SCAN+rVV10": -94.2, "PBEsol": -89.8, "RPBE": -99.2}, "400 °C": {"r²SCAN": -56.3, "r²SCAN+rVV10": -54.3, "PBEsol": -51.9, "RPBE": -57.1}, "800 °C": {"r²SCAN": -37.0, "r²SCAN+rVV10": -35.8, "PBEsol": -34.3, "RPBE": -37.6}}, "under HI and H₂": {"100 °C": {"r²SCAN": -99.4, "r²SCAN+rVV10": -95.7, "PBEsol": -91.6, "RPBE": -100.4}, "400 °C": {"r²SCAN": -57.4, "r²SCAN+rVV10": -55.4, "PBEsol": -53.1, "RPBE": -58.0}, "800 °C": {"r²SCAN": -37.9, "r²SCAN+rVV10": -36.6, "PBEsol": -35.2, "RPBE": -38.3}}}, "r²SCAN's lowest form": {"form": "The guest lies 1.73 Å from the nearest site, which is one of Ti. Sites with no atom of their own within 0.7 Å: Ti (1.7 Å from the guest), N (2.2 Å from the guest). An atom of Ti (2.5 Å from the guest) lies off the sites, or shares one. An atom of N (3.3 Å from the guest) lies off the sites, or shares one.", "guest's nearest atoms' distances, Å": {"Ti": [2.41, 2.48, 2.5, 2.56, 2.68, 2.87, 2.97, 3.1], "N": [2.8, 2.82, 2.96]}, "guest's Bader charge, e": -0.97, "guest's Bader volume, Å³": 23.5, "quanta of the guest's vibrations, meV": [17, 25, 31], "relaxation volume, Å³": 22.0, "strain energy of the fixed cell, eV": 0.28, "atoms around the guest (x y z from it, Å)": "Ti -1.05 2.05 0.71; Ti -1.52 -1.59 -1.15; Ti 1.66 -1.75 0.65; Ti 2.04 1.23 -0.94; Ti -1.21 -1.17 2.09; N 0.41 -2.61 -0.92; N 0.33 2.64 -0.92; Ti -0.65 1.46 -2.38; N 2.90 0.04 0.59; Ti 1.82 1.05 2.09; Ti 1.33 -1.44 -2.40; N -2.16 -0.01 -2.44; N -2.13 -2.41 0.61; N 0.40 -2.53 2.10; N 0.35 2.56 2.14; Ti -3.17 1.02 -0.97"}}, "at the N vacancy": {"lone vacancy's formation energy, eV": {"r²SCAN": 4.51, "r²SCAN+rVV10": 4.68, "PBEsol": 4.7, "RPBE": 3.74}, "solution energy, with the making of the vacancy, eV": {"from I₂ gas": {"static": {"r²SCAN": 10.15, "r²SCAN+rVV10": 10.05, "PBEsol": 9.65, "RPBE": 9.51}, "with zero-point energies": {"r²SCAN": 10.18, "r²SCAN+rVV10": 10.08, "PBEsol": 9.68, "RPBE": 9.54}}, "from HI, leaving H₂": {"static": {"r²SCAN": 10.22, "r²SCAN+rVV10": 10.12, "PBEsol": 9.73, "RPBE": 9.55}, "with zero-point energies": {"r²SCAN": 10.25, "r²SCAN+rVV10": 10.15, "PBEsol": 9.76, "RPBE": 9.58}}}, "binding energy, eV": {"static": {"r²SCAN": 1.2, "r²SCAN+rVV10": 1.21, "PBEsol": 1.32, "RPBE": 1.19}, "with zero-point energies": {"r²SCAN": 1.2, "r²SCAN+rVV10": 1.21, "PBEsol": 1.32, "RPBE": 1.19}}, "agreement": "r²SCAN, r²SCAN+rVV10, PBEsol and RPBE put the static binding energy from 1.19 to 1.32 eV, a spread of 11% of r²SCAN's value.", "log₁₀ of the vacancies per host atom that would trap half of the guests": {"100 °C": {"r²SCAN": -16.7, "r²SCAN+rVV10": -16.8, "PBEsol": -18.2, "RPBE": -16.5}, "400 °C": {"r²SCAN": -9.5, "r²SCAN+rVV10": -9.5, "PBEsol": -10.3, "RPBE": -9.4}, "800 °C": {"r²SCAN": -6.1, "r²SCAN+rVV10": -6.1, "PBEsol": -6.6, "RPBE": -6.0}}, "in r²SCAN": {"form": "The guest lies 1.71 Å from the nearest site, which is one of Ti. Sites with no atom of their own within 0.7 Å: Ti (1.7 Å from the guest), N (2.2 Å from the guest). An atom of Ti (2.5 Å from the guest) lies off the sites, or shares one.", "guest's nearest atoms' distances, Å": {"Ti": [2.41, 2.46, 2.5, 2.56, 2.68, 2.85, 3.0, 3.08], "N": [2.76, 2.82, 2.97]}, "guest's Bader charge, e": -1.01, "guest's Bader volume, Å³": 23.5, "quanta of the guest's vibrations, meV": [19, 25, 31], "relaxation volume, Å³": 20.2, "strain energy of the fixed cell, eV": 0.23, "atoms around the guest (x y z from it, Å)": "Ti -2.04 1.03 0.77; Ti 1.54 1.52 -1.16; Ti 1.74 -1.65 0.70; Ti -1.24 -2.05 -0.90; Ti 1.01 1.10 2.22; N 2.59 -0.41 -0.87; N -2.66 -0.35 -0.87; Ti -1.49 0.66 -2.34; N -0.05 -2.90 0.64; Ti -1.05 -1.82 2.15; Ti 1.45 -1.35 -2.36; N -0.01 2.16 -2.41; N 2.50 -0.39 2.14; N -2.57 -0.36 2.19; Ti -1.01 3.17 -0.91"}}, "at the Ti vacancy": {"lone vacancy's formation energy, eV": {"r²SCAN": 3.83, "r²SCAN+rVV10": 3.98, "PBEsol": 4.06, "RPBE": 3.44}, "solution energy, with the making of the vacancy, eV": {"from I₂ gas": {"static": {"r²SCAN": 5.24, "r²SCAN+rVV10": 5.03, "PBEsol": 4.75, "RPBE": 5.23}, "with zero-point energies": {"r²SCAN": 5.26, "r²SCAN+rVV10": 5.05, "PBEsol": 4.77, "RPBE": 5.25}}, "from HI, leaving H₂": {"static": {"r²SCAN": 5.31, "r²SCAN+rVV10": 5.09, "PBEsol": 4.83, "RPBE": 5.27}, "with zero-point energies": {"r²SCAN": 5.33, "r²SCAN+rVV10": 5.11, "PBEsol": 4.85, "RPBE": 5.29}}}, "binding energy, eV": {"static": {"r²SCAN": 5.44, "r²SCAN+rVV10": 5.54, "PBEsol": 5.57, "RPBE": 5.17}, "with zero-point energies": {"r²SCAN": 5.45, "r²SCAN+rVV10": 5.55, "PBEsol": 5.58, "RPBE": 5.18}}, "agreement": "r²SCAN, r²SCAN+rVV10, PBEsol and RPBE put the static binding energy from 5.17 to 5.57 eV, a spread of 7% of r²SCAN's value.", "log₁₀ of the vacancies per host atom that would trap half of the guests": {"100 °C": {"r²SCAN": -74.0, "r²SCAN+rVV10": -75.4, "PBEsol": -75.8, "RPBE": -70.3}, "400 °C": {"r²SCAN": -41.2, "r²SCAN+rVV10": -42.0, "PBEsol": -42.2, "RPBE": -39.2}, "800 °C": {"r²SCAN": -26.1, "r²SCAN+rVV10": -26.5, "PBEsol": -26.7, "RPBE": -24.8}}, "in r²SCAN": {"form": "The guest is on a site of Ti, 0.65 Å from its centre. Site with no atom of its own within 0.7 Å: N (1.5 Å from the guest). An atom of N (3.5 Å from the guest) lies off the sites, or shares one.", "guest's nearest atoms' distances, Å": {"Ti": [2.62, 2.66, 2.72, 2.76, 2.9, 2.98, 3.04, 3.27], "N": [2.63, 2.63]}, "guest's Bader charge, e": -0.99, "guest's Bader volume, Å³": 26.3, "quanta of the guest's vibrations, meV": [15, 19, 22], "relaxation volume, Å³": 10.8, "strain energy of the fixed cell, eV": 0.07, "atoms around the guest (x y z from it, Å)": "Ti -0.33 -2.38 1.04; N 1.09 -0.79 -2.26; N -1.66 1.96 -0.59; Ti -0.12 0.30 2.64; Ti 2.34 0.98 0.97; Ti 2.16 -1.62 -0.59; Ti -2.60 0.88 0.93; Ti -0.50 2.79 0.93; Ti -0.41 -2.19 -2.07; Ti 2.37 0.82 -2.11; Ti -2.59 0.84 -2.04; N -1.54 1.81 2.45; Ti -0.50 2.77 -2.05; Ti -3.00 -1.69 -0.56; N -1.49 -3.11 -0.54"}}}, "notes_on_the_results": {"doubts": ["This crystal has empty places, and in the lowest interstitial at least one of its atoms has left its own site, which may take a high barrier. The values assume that such an atom stays near, though it may go off altogether and leave the guest with a vacancy. By the quicker settings, the guest in the undisturbed crystal lies about 0.2 eV higher, and would have a higher solution energy, a stronger binding to vacancies and perhaps a lower barrier, by up to that much.", "The fixed cell holds 0.28 eV of strain with the lowest interstitial, and in a larger one its energy would probably be lower by half of that or more."]}, "run_times": ["a perfect crystal, relaxed in r²SCAN in VASP, 3 runs (2 to 6 atoms): 251 to 733 s each on 32 vCPUs (AMD EPYC).", "a perfect crystal, relaxed in PBEsol in VASP, 2 runs (2 to 6 atoms): 151 to 274 s each on 32 vCPUs (AMD EPYC).", "a perfect crystal, relaxed in RPBE in VASP, 2 runs (2 to 6 atoms): 138 to 356 s each on 32 vCPUs (AMD EPYC).", "a perfect crystal, relaxed in r²SCAN+rVV10 in VASP, 2 runs (2 to 6 atoms): 262 to 599 s each on 32 vCPUs (AMD EPYC).", "a reference gas, relaxed in r²SCAN in VASP, with its vibrations, 4 runs (2 atoms): 191 to 381 s each on 16 vCPUs (AMD EPYC, Intel Xeon).", "a reference gas, relaxed in PBEsol in VASP, with its vibrations, 4 runs (2 atoms): 65 to 195 s each on 16 vCPUs (AMD EPYC).", "a reference gas, relaxed in RPBE in VASP, with its vibrations, 4 runs (2 atoms): 65 to 185 s each on 16 vCPUs (AMD EPYC).", "a reference gas, relaxed in r²SCAN+rVV10 in VASP, with its vibrations, 4 runs (2 atoms): 435 to 1,448 s each on 16 vCPUs (AMD EPYC, Intel Xeon).", "single points in r²SCAN and r²SCAN+rVV10 in VASP, with Bader charges by critic2, and r²SCAN's levels on the fine mesh, 10 runs (95 to 97 atoms): 4,154 to 13,134 s each on 32 vCPUs (AMD EPYC, Intel Xeon).", "a PBEsol single point in VASP, on the coarse mesh, 10 runs (95 to 97 atoms): 456 to 969 s each on 16 vCPUs (AMD EPYC).", "a RPBE single point in VASP, on the coarse mesh, 10 runs (95 to 97 atoms): 610 to 1,399 s each on 16 vCPUs (AMD EPYC, Intel Xeon).", "a search for forms and paths with the learned potential PET-MAD-S 1.6, which only proposes structures (97 atoms): 903 s on 8 vCPUs (Intel Xeon).", "a search for forms and paths with the learned potential PET-OMat-S 1.0, which only proposes structures (97 atoms): 1,121 s on 8 vCPUs (AMD EPYC).", "the choice of the next runs, with any further paths from the learned potential PET-MAD-S 1.6, 9 runs: 2 to 6 s each on 4 vCPUs (AMD EPYC, Intel Xeon).", "a r²SCAN single point in VASP, to screen a proposed structure, 80 runs (95 to 97 atoms): 486 to 1,353 s each on 16 vCPUs (AMD EPYC, Intel Xeon).", "a r²SCAN relaxation in VASP, with the guest's force constants, 9 runs (96 to 97 atoms): 1,334 to 5,097 s each on 32 vCPUs (AMD EPYC, Intel Xeon).", "a r²SCAN search for a saddle in VASP, with the guest's force constants and a descent to its ends, 5 runs (97 atoms): 2,946 to 7,082 s each on 32 vCPUs (AMD EPYC, Intel Xeon).", "PBEsol single points in VASP, with and without spin, 4 runs (96 to 97 atoms): 1,342 to 2,274 s each on 16 vCPUs (AMD EPYC, Intel Xeon).", "a search for single sites' forms with the learned potential PET-MAD-S 1.6, which only proposes structures, 2 runs (95 atoms): 283 to 437 s each on 4 vCPUs (AMD EPYC, Intel Xeon).", "a search for single sites' forms with the learned potential PET-OMat-S 1.0, which only proposes structures, 2 runs (95 atoms): 299 to 453 s each on 4 vCPUs (AMD EPYC).", "a r²SCAN relaxation in VASP, 2 runs (95 atoms): 684 to 1,169 s each on 32 vCPUs (AMD EPYC, Intel Xeon).", "a search for the guest's forms at a vacancy with the learned potential PET-MAD-S 1.6, which only proposes structures, 4 runs (96 atoms): 174 to 453 s each on 8 vCPUs (AMD EPYC, Intel Xeon).", "a search for the guest's forms at a vacancy with the learned potential PET-OMat-S 1.0, which only proposes structures, 2 runs (96 atoms): 151 to 247 s each on 8 vCPUs (AMD EPYC, Intel Xeon)."]}